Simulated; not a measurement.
{"series": "On SnF₄(001), one Sn atom takes one PMe₃ after another", "what_changes": "their number", "about": "These values are gathered from the members' own records, and the series may have further members that aren't given here. A pair of members is compared in the methods that have both. The methods disagree on it if two put it in opposite orders, each by more than any stated margin, and it's otherwise too close to tell if one is within that margin. Signs are counted likewise. A percentage is null where the mean size is within the margin. Agreement between methods doesn't show that they're right.", "quantities": [{"quantity": "the energy to take up the last ligand, in eV", "methods_and_checks": ["A model of a step in thermal atomic layer etching. Materials and reagents are varied systematically, so this pair needn't be a known or workable etch. Each value is the energy of its equation's right side less the left, so a large positive one is a very unfavourable step. What isn't in square brackets is a gas. Each gas is the one written molecule, though some would condense or form dimers, as those of Al and Ga do strongly. Plane-wave PAW DFT, with no zero-point terms. Learned potentials proposed the structures, r²SCAN+rVV10 converged them, and any other method is a single point on those. RPBE has no dispersion term, so can put a state that dispersion binds, as it does a large adsorbed molecule, far too high. This sort of step hasn't been checked against measurements on surfaces. With two or more ligands on the atom, one search alone can miss a far lower form. "], "members": [{"member": "1", "note": "[surface] + PMe₃ → [Sn with 1 PMe₃]. PMe₃ is trimethylphosphine. By a learned potential, the surface with 1 PMe₃ on its Sn atom is metastable by about 0.4 eV.", "r²SCAN+rVV10": -2.54, "HSE06-D3(BJ)": -2.4, "rev-vdW-DF2": -2.57, "RPBE": -1.69, "ωB97M-V": -2.42}, {"member": "2", "note": "[Sn with 1 PMe₃] + PMe₃ → [Sn with 2 PMe₃]. With 2 PMe₃, the Sn atom has moved 2.9 Å from its site, and is already partly removed. In r²SCAN+rVV10 the last PMe₃'s uptake costs energy. Only forms that hold it on this Sn atom were counted, so that state may be a forced one, whose energy includes the cost of opening the site, or a lower form was missed. The bonds that tie the atom to the surface fall from 5 to 2. PMe₃ is trimethylphosphine. By a learned potential, the surface with 2 PMe₃ on its Sn atom is metastable by about 2.8 eV.", "r²SCAN+rVV10": 0.24, "HSE06-D3(BJ)": 0.1, "rev-vdW-DF2": 0.18, "RPBE": 0.42, "ωB97M-V": 0.3}], "agreement": {"margin": 0.03, "all methods but RPBE": {"on_each_member's_sign": {"agree": 2, "disagree": 0}, "on_each_pair's_order": {"agree": 1, "disagree": 0}}, "all methods": {"on_each_member's_sign": {"agree": 2, "disagree": 0}, "on_each_pair's_order": {"agree": 1, "disagree": 0}}, "HSE06-D3(BJ) against r²SCAN+rVV10": {"on_each_member's_sign": {"agree": 2, "disagree": 0}, "on_each_pair's_order": {"agree": 1, "disagree": 0}, "mean_difference": 0.0, "mean_absolute_difference_as_percent_of_the_mean_size": 10.1, "mean_absolute_difference_in_changes_between_members_as_percent_of_their_mean_size": 10.1}, "rev-vdW-DF2 against r²SCAN+rVV10": {"on_each_member's_sign": {"agree": 2, "disagree": 0}, "on_each_pair's_order": {"agree": 1, "disagree": 0}, "mean_difference": -0.045, "mean_absolute_difference_as_percent_of_the_mean_size": 3.2, "mean_absolute_difference_in_changes_between_members_as_percent_of_their_mean_size": 1.1}, "ωB97M-V against r²SCAN+rVV10": {"on_each_member's_sign": {"agree": 2, "disagree": 0}, "on_each_pair's_order": {"agree": 1, "disagree": 0}, "mean_difference": 0.09, "mean_absolute_difference_as_percent_of_the_mean_size": 6.5, "mean_absolute_difference_in_changes_between_members_as_percent_of_their_mean_size": 2.2}, "RPBE against r²SCAN+rVV10": {"on_each_member's_sign": {"agree": 2, "disagree": 0}, "on_each_pair's_order": {"agree": 1, "disagree": 0}, "mean_difference": 0.515, "mean_absolute_difference_as_percent_of_the_mean_size": 37.1, "mean_absolute_difference_in_changes_between_members_as_percent_of_their_mean_size": 24.1}}}, {"quantity": "the energy for the atom to leave with its ligands, in eV", "methods_and_checks": ["A model of a step in thermal atomic layer etching. Materials and reagents are varied systematically, so this pair needn't be a known or workable etch. Each value is the energy of its equation's right side less the left, so a large positive one is a very unfavourable step. What isn't in square brackets is a gas. Each gas is the one written molecule, though some would condense or form dimers, as those of Al and Ga do strongly. Plane-wave PAW DFT, with no zero-point terms. Learned potentials proposed the structures, r²SCAN+rVV10 converged them, and any other method is a single point on those. RPBE has no dispersion term, so can put a state that dispersion binds, as it does a large adsorbed molecule, far too high. This sort of step hasn't been checked against measurements on surfaces. With two or more ligands on the atom, one search alone can miss a far lower form. "], "members": [{"member": "1", "note": "[Sn with 1 PMe₃] → [vacancy] + SnF₄(PMe₃). By a learned potential, the surface with 1 PMe₃ on its Sn atom is metastable by about 0.4 eV.", "r²SCAN+rVV10": 5.51, "HSE06-D3(BJ)": 4.93, "rev-vdW-DF2": 4.43, "RPBE": 2.08, "ωB97M-V": 5.31}, {"member": "2", "note": "[Sn with 2 PMe₃] → [vacancy] + SnF₄(PMe₃)₂. With 2 PMe₃, the Sn atom has moved 2.9 Å from its site, and is already partly removed. In r²SCAN+rVV10 the last PMe₃'s uptake costs energy. Only forms that hold it on this Sn atom were counted, so that state may be a forced one, whose energy includes the cost of opening the site, or a lower form was missed. The bonds that tie the atom to the surface fall from 5 to 2. By a learned potential, the surface with 2 PMe₃ on its Sn atom is metastable by about 2.8 eV.", "r²SCAN+rVV10": 4.11, "HSE06-D3(BJ)": 3.75, "rev-vdW-DF2": 3.27, "RPBE": 1.07, "ωB97M-V": 3.95}], "agreement": {"margin": 0.03, "all methods but RPBE": {"on_each_member's_sign": {"agree": 2, "disagree": 0}, "on_each_pair's_order": {"agree": 1, "disagree": 0}}, "all methods": {"on_each_member's_sign": {"agree": 2, "disagree": 0}, "on_each_pair's_order": {"agree": 1, "disagree": 0}}, "HSE06-D3(BJ) against r²SCAN+rVV10": {"on_each_member's_sign": {"agree": 2, "disagree": 0}, "on_each_pair's_order": {"agree": 1, "disagree": 0}, "mean_difference": -0.47, "mean_absolute_difference_as_percent_of_the_mean_size": 9.8, "mean_absolute_difference_in_changes_between_members_as_percent_of_their_mean_size": 15.7}, "rev-vdW-DF2 against r²SCAN+rVV10": {"on_each_member's_sign": {"agree": 2, "disagree": 0}, "on_each_pair's_order": {"agree": 1, "disagree": 0}, "mean_difference": -0.96, "mean_absolute_difference_as_percent_of_the_mean_size": 20.0, "mean_absolute_difference_in_changes_between_members_as_percent_of_their_mean_size": 17.1}, "ωB97M-V against r²SCAN+rVV10": {"on_each_member's_sign": {"agree": 2, "disagree": 0}, "on_each_pair's_order": {"agree": 1, "disagree": 0}, "mean_difference": -0.18, "mean_absolute_difference_as_percent_of_the_mean_size": 3.7, "mean_absolute_difference_in_changes_between_members_as_percent_of_their_mean_size": 2.9}, "RPBE against r²SCAN+rVV10": {"on_each_member's_sign": {"agree": 2, "disagree": 0}, "on_each_pair's_order": {"agree": 1, "disagree": 0}, "mean_difference": -3.23, "mean_absolute_difference_as_percent_of_the_mean_size": 67.3, "mean_absolute_difference_in_changes_between_members_as_percent_of_their_mean_size": 27.9}}}, {"quantity": "the energy of the whole removal from this site, in eV", "methods_and_checks": ["A model of a step in thermal atomic layer etching. Materials and reagents are varied systematically, so this pair needn't be a known or workable etch. Each value is the energy of its equation's right side less the left, so a large positive one is a very unfavourable step. What isn't in square brackets is a gas. Each gas is the one written molecule, though some would condense or form dimers, as those of Al and Ga do strongly. Plane-wave PAW DFT, with no zero-point terms. Learned potentials proposed the structures, r²SCAN+rVV10 converged them, and any other method is a single point on those. RPBE has no dispersion term, so can put a state that dispersion binds, as it does a large adsorbed molecule, far too high. This sort of step hasn't been checked against measurements on surfaces. With two or more ligands on the atom, one search alone can miss a far lower form. "], "members": [{"member": "1", "note": "[surface] + PMe₃ → [vacancy] + SnF₄(PMe₃).", "r²SCAN+rVV10": 2.97, "HSE06-D3(BJ)": 2.53, "rev-vdW-DF2": 1.86, "RPBE": 0.39, "ωB97M-V": 2.88}, {"member": "2", "note": "[surface] + 2 PMe₃ → [vacancy] + SnF₄(PMe₃)₂.", "r²SCAN+rVV10": 1.8, "HSE06-D3(BJ)": 1.45, "rev-vdW-DF2": 0.87, "RPBE": -0.19, "ωB97M-V": 1.83}], "agreement": {"margin": 0.03, "all methods but RPBE": {"on_each_member's_sign": {"agree": 2, "disagree": 0}, "on_each_pair's_order": {"agree": 1, "disagree": 0}}, "all methods": {"on_each_member's_sign": {"agree": 1, "disagree": 1}, "on_each_pair's_order": {"agree": 1, "disagree": 0}}, "HSE06-D3(BJ) against r²SCAN+rVV10": {"on_each_member's_sign": {"agree": 2, "disagree": 0}, "on_each_pair's_order": {"agree": 1, "disagree": 0}, "mean_difference": -0.395, "mean_absolute_difference_as_percent_of_the_mean_size": 16.6, "mean_absolute_difference_in_changes_between_members_as_percent_of_their_mean_size": 7.7}, "rev-vdW-DF2 against r²SCAN+rVV10": {"on_each_member's_sign": {"agree": 2, "disagree": 0}, "on_each_pair's_order": {"agree": 1, "disagree": 0}, "mean_difference": -1.02, "mean_absolute_difference_as_percent_of_the_mean_size": 42.8, "mean_absolute_difference_in_changes_between_members_as_percent_of_their_mean_size": 15.4}, "ωB97M-V against r²SCAN+rVV10": {"on_each_member's_sign": {"agree": 2, "disagree": 0}, "on_each_pair's_order": {"agree": 1, "disagree": 0}, "mean_difference": -0.03, "mean_absolute_difference_as_percent_of_the_mean_size": 2.5, "mean_absolute_difference_in_changes_between_members_as_percent_of_their_mean_size": 10.3}, "RPBE against r²SCAN+rVV10": {"on_each_member's_sign": {"agree": 1, "disagree": 1}, "on_each_pair's_order": {"agree": 1, "disagree": 0}, "mean_difference": -2.29, "mean_absolute_difference_as_percent_of_the_mean_size": 95.8, "mean_absolute_difference_in_changes_between_members_as_percent_of_their_mean_size": 50.4}}}, {"quantity": "the energy of the whole removal from the bulk crystal, in eV", "methods_and_checks": ["A model of a step in thermal atomic layer etching. Materials and reagents are varied systematically, so this pair needn't be a known or workable etch. Each value is the energy of its equation's right side less the left, so a large positive one is a very unfavourable step. What isn't in square brackets is a gas. Each gas is the one written molecule, though some would condense or form dimers, as those of Al and Ga do strongly. Plane-wave PAW DFT, with no zero-point terms. Learned potentials proposed the structures, r²SCAN+rVV10 converged them, and any other method is a single point on those. RPBE has no dispersion term, so can put a state that dispersion binds, as it does a large adsorbed molecule, far too high. This sort of step hasn't been checked against measurements on surfaces. With two or more ligands on the atom, one search alone can miss a far lower form. "], "members": [{"member": "1", "note": "[Sn's share of the crystal] + PMe₃ → SnF₄(PMe₃).", "r²SCAN+rVV10": 0.54, "HSE06-D3(BJ)": 0.23, "rev-vdW-DF2": 0.04, "RPBE": -0.78, "ωB97M-V": 0.55}, {"member": "2", "note": "[Sn's share of the crystal] + 2 PMe₃ → SnF₄(PMe₃)₂.", "r²SCAN+rVV10": -0.63, "HSE06-D3(BJ)": -0.85, "rev-vdW-DF2": -0.94, "RPBE": -1.37, "ωB97M-V": -0.5}], "agreement": {"margin": 0.03, "all methods but RPBE": {"on_each_member's_sign": {"agree": 2, "disagree": 0}, "on_each_pair's_order": {"agree": 1, "disagree": 0}}, "all methods": {"on_each_member's_sign": {"agree": 1, "disagree": 1}, "on_each_pair's_order": {"agree": 1, "disagree": 0}}, "HSE06-D3(BJ) against r²SCAN+rVV10": {"on_each_member's_sign": {"agree": 2, "disagree": 0}, "on_each_pair's_order": {"agree": 1, "disagree": 0}, "mean_difference": -0.265, "mean_absolute_difference_as_percent_of_the_mean_size": 45.3, "mean_absolute_difference_in_changes_between_members_as_percent_of_their_mean_size": 7.7}, "rev-vdW-DF2 against r²SCAN+rVV10": {"on_each_member's_sign": {"agree": 2, "disagree": 0}, "on_each_pair's_order": {"agree": 1, "disagree": 0}, "mean_difference": -0.405, "mean_absolute_difference_as_percent_of_the_mean_size": 69.2, "mean_absolute_difference_in_changes_between_members_as_percent_of_their_mean_size": 16.2}, "ωB97M-V against r²SCAN+rVV10": {"on_each_member's_sign": {"agree": 2, "disagree": 0}, "on_each_pair's_order": {"agree": 1, "disagree": 0}, "mean_difference": 0.07, "mean_absolute_difference_as_percent_of_the_mean_size": 12.0, "mean_absolute_difference_in_changes_between_members_as_percent_of_their_mean_size": 10.3}, "RPBE against r²SCAN+rVV10": {"on_each_member's_sign": {"agree": 1, "disagree": 1}, "on_each_pair's_order": {"agree": 1, "disagree": 0}, "mean_difference": -1.03, "mean_absolute_difference_as_percent_of_the_mean_size": 176.1, "mean_absolute_difference_in_changes_between_members_as_percent_of_their_mean_size": 49.6}}}]}